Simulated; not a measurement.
{"property": "how strain changes a point defect's energies", "host": "3C-SiC", "formula": "SiC", "defect": "Ge on a site of Si", "symbol": "Ge_Si", "method": "Plane-wave PAW DFT, in a supercell of 256 sites with one k-point away from Γ, Gaussian smearing of 0.01 eV and no symmetry, at 0 K and without vibrations, dispersion or spin–orbit coupling. Each charge starts from its own lowest site, structure and spin, which a search of many sites, rebonded shapes and random moves had found in r²SCAN and HSE06, without strain and with an older build. HSE06 relaxed the atoms to 0.005 eV/Å without strain, and to 0.01 at each strain of the series. DD-r²SCAN and r²SCAN each moved the atoms again, without strain. Each method has its own lattice and elastic constants, and its cutoff's middle is 390 eV in HSE06, 450 eV in DD-r²SCAN and 450 eV in r²SCAN. DD-r²SCAN is a dielectric-dependent global hybrid on r²SCAN, whose 15.3% of exact exchange is the inverse of r²SCAN's optical permittivity. G₀W₀ gives only the slope of the host's gap, on r²SCAN's orbitals and lattice and among 6×6×6 k-points. Each relaxed cell was searched for lower electronic states. A strained one starts from the unstrained structure and magnetic order, so another form may come lower under strain. Dipoles come from the stress less the perfect supercell's, averaged over the defect's own symmetry.", "known_error": "Against measurements, and as a share of their mean size, HSE06 missed the volumes of 12 dopants in Si, Ge, GaAs and diamond by 20% on average, the pressure shifts of 16 levels in Si, Ge, GaAs and InP by 19%, and the traceless dipoles of 6 defects in Si and diamond by 26%, with every clear sign right. Most of those levels' shifts are largely the band's own. No other host was checked, and so no oxide or nitride.", "definitions": "Strain and stress are positive in tension. The conventional cell's a lies along x and its b in the plane of x and y, and tensors are listed as xx, yy, zz, yz, xz and xy. The elastic dipole is minus the formation energy's slope in the strain, with the atoms' chemical potentials fixed. The relaxation volume is that energy's slope in the pressure, where 1 Å³ is 6.24 meV/GPa. It's the crystal's change of volume at a fixed number of sites. An atom's listed neighbours are only its nearest, and may leave out bonds that are over about a tenth longer. Under biaxial strain the crystal is a film on the named plane with a free face, and under uniaxial stress a bar along the named direction with free sides, both by linear elasticity.", "notes": [], "host_crystal": {"space_group": "F-43m", "a_b_c_Å": {"HSE06": [4.349, 4.349, 4.349], "DD-r²SCAN": [4.344, 4.344, 4.344], "r²SCAN": [4.357, 4.357, 4.357]}, "volume_per_atom_Å3": {"HSE06": 10.28, "DD-r²SCAN": 10.25, "r²SCAN": 10.34}, "bulk_modulus_GPa": {"HSE06": 232, "DD-r²SCAN": 235, "r²SCAN": 226}, "elastic_constants_in_HSE06_GPa": {"C11": 416, "C12": 140, "C44": 259}, "band_gap_eV": {"HSE06": 2.22, "DD-r²SCAN": 2.6, "r²SCAN": 1.72}, "gap_under_pressure_meV_per_GPa": {"HSE06": -2.6, "DD-r²SCAN": -1.9, "r²SCAN": -2.8, "G₀W₀": -0.7}}, "states": [{"charge": 0, "net_spin_μB": 0, "structure_in_HSE06": {"point_group_within_0.04_Å": "-43m", "in_words": "One Ge has 4 C at 1.95 Å, and lies on a site of Si, which in the perfect crystal has 4 neighbours at a mean 1.88 Å.", "nearest_atoms_Å": ["Ge 0.00 0.00 0.00", "C 1.13 1.13 1.13", "C 1.13 -1.13 -1.13", "C -1.13 -1.13 1.13", "C -1.13 1.13 -1.13"]}, "Bader_charges_and_volumes_in_HSE06": "Ge +1.59 e and 9.8 Å³; the perfect host's C -2.86 e and 16.3 Å³; the perfect host's Si +2.86 e and 4.3 Å³", "elastic_dipole_eV": {"HSE06": [4.3, 4.3, 4.3, 0.0, 0.0, 0.0], "DD-r²SCAN": [4.3, 4.3, 4.3, 0.0, 0.0, 0.0], "r²SCAN": [4.2, 4.2, 4.2, 0.0, 0.0, 0.0]}, "relaxation_volume_Å3": {"HSE06": 3.0, "DD-r²SCAN": 2.9, "r²SCAN": 3.0}, "slopes_of_the_formation_energy": {"meV_per_%_of_biaxial_strain": {"(0 0 1)": {"HSE06": -57, "DD-r²SCAN": -57, "r²SCAN": -57}}, "meV_per_%_of_strain_under_uniaxial_stress": {"[1 1 0]": {"HSE06": -30, "DD-r²SCAN": -30, "r²SCAN": -30}}}}], "agreement_of_the_methods": "Each of the defect's volumes and slopes has 3 methods. Of the 3 that aren't close to zero, they agree on every sign, and their range is a median 1% of the largest size.", "series_in_HSE06": {"hydrostatic_pressure": {"volume_change_%": [-1.5, 0.0, 1.5], "pressure_GPa": [3.59, 0.0, -3.38], "band_gap_eV": [2.214, 2.224, 2.232], "charge_0": {"change_in_formation_energy_meV": [66, 0, -64], "mean_distance_from_Ge_to_its_4_nearest_C_Å": [1.942, 1.952, 1.961]}}, "biaxial_strain_on_(0 0 1)": {"strain_%": [-2.0, -1.0, 0.0, 1.0, 2.0], "stress_GPa": [-9.89, -4.78, 0.0, 4.47, 8.65], "volume_change_per_unit_strain": 1.33, "band_gap_eV": [2.02, 2.123, 2.224, 2.052, 1.89], "charge_0": {"change_in_formation_energy_meV": [117, 58, 0, -56, -112], "mean_distance_from_Ge_to_its_4_nearest_C_Å": [1.935, 1.943, 1.952, 1.96, 1.969]}}, "uniaxial_stress_along_[1 1 0]": {"strain_%": [-1.0, 0.0, 1.0], "stress_GPa": [-5.02, 0.0, 4.76], "volume_change_per_unit_strain": 0.7, "band_gap_eV": [2.122, 2.224, 2.128], "charge_0": {"change_in_formation_energy_meV": [30, 0, -30], "mean_distance_from_Ge_to_its_4_nearest_C_Å": [1.947, 1.952, 1.956]}}}, "run_times": ["HSE06 relaxation and search for lower states of the perfect supercell, in the DFT code (256 atoms): 32 s on one H200.", "HSE06 relaxation and search for lower states, in the DFT code (256 atoms): 37 s on one H200.", "HSE06 relaxations and searches for lower states under strain of the perfect supercell, in the DFT code, 2 runs (256 atoms): 46 to 71 s each on one H200.", "HSE06 relaxations and searches for lower states under strain of the perfect supercell, in the DFT code (256 atoms): 48 s on one H100.", "HSE06 relaxations and searches for lower states under strain, in the DFT code (256 atoms): 166 s on one H200.", "DD-r²SCAN relaxation and search for lower states of the perfect supercell, in the DFT code (256 atoms): 35 s on one H200.", "DD-r²SCAN relaxation and search for lower states, in the DFT code (256 atoms): 40 s on one H200.", "r²SCAN relaxation and search for lower states of the perfect supercell, in the DFT code (256 atoms): 128 s on 8 vCPUs (AMD EPYC).", "r²SCAN relaxation and search for lower states, in the DFT code (256 atoms): 179 s on 8 vCPUs (AMD EPYC)."]}